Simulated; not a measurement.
{"formula": "KRa4F10", "space_group": "I4/m", "property": "magnetic ordering temperature, exchange couplings and magnons", "method": {"name": "r²SCAN linear response, with a classical Monte Carlo", "program": "The DFT code and UppASD 6.0.2"}, "notes": ["These values belong to the calculated collinear order, which may well not be the real one, and another order would have others.", "The spins are turned slightly, with all the electrons free to relax, and the energy is mapped on E = −Σ J e·e over pairs of unit vectors, so a positive J favours parallel spins.", "The Curie–Weiss temperature is much rougher than an ordering temperature, and can have the wrong sign where couplings compete.", "A coupling's neighbours are the number of such pairs that an atom of its first site has, on average.", "An element's sites are numbered as they come in the structure.", "The values leave out spin–orbit coupling.", "The remaining notes are on the crystal's structure and ground state.", "Nearly all the compounds of Ra from which the hull is built are copies of like elements' compounds, so a missing competing phase is likelier than usual.", "r²SCAN can give a metal moments that are too large, or that the real one lacks, and can choose the wrong order."], "caution": "Some of these results are doubtful; see the notes after them.", "values": {"curie_temperature_K": 36, "mean_field_temperature_K": 57, "curie_weiss_temperature_K": 57, "model_keeps_the_order": true, "magnon_bandwidth_meV": 483, "spin_wave_stiffness_meV_Å2": 415, "exchange_stiffness_pJ_per_m": 0.52, "mean_spins_with_what_they_induce_μB": {"F2": 0.12}, "chief_couplings": [{"pair": "F2–F2", "distance_Å": 3.13, "neighbours": 1, "J_meV": 0.9}, {"pair": "F2–F2", "distance_Å": 3.16, "neighbours": 1, "J_meV": 0.69}, {"pair": "F2–F2", "distance_Å": 3.23, "neighbours": 1, "J_meV": 1.02}, {"pair": "F2–F2", "distance_Å": 3.25, "neighbours": 2, "J_meV": 0.92}, {"pair": "F2–F2", "distance_Å": 4.42, "neighbours": 2, "J_meV": 0.7}, {"pair": "F2–F2", "distance_Å": 5.44, "neighbours": 2, "J_meV": 5.26}, {"pair": "F2–F2", "distance_Å": 5.44, "neighbours": 2, "J_meV": 0.01}, {"pair": "F2–F2", "distance_Å": 8.91, "neighbours": 2, "J_meV": -0.9}]}, "structure": {"cell": {"a": 10.05, "c": 6.359}, "sites": [["K", "2a", 0, 0, 0], ["Ra", "8h", 0.2008, 0.3984, 0], ["F", "4d", 0, 0.5, 0.25], ["F", "16i", 0.0993, 0.2057, 0.2537]], "relaxed_in": "r²SCAN", "starting_structure": "a guess, made by putting other elements into another crystal's structure, with its cell estimated from like compounds, by learned potentials and a fit to DFT's volumes"}, "ground_state": {"method": "r²SCAN", "program": "dft", "energy_above_hull_meV_per_atom": 52, "magnetic_order": "ferromagnetic", "kind_of_order_is_decided_in_this_method": false}, "notes_on_the_results": {"notes": ["No d or f shell in it has a moment of over 0.25 μB, so the model takes the atoms with the largest moments for its spins. Such moments needn't act as rigid spins, so its temperatures may be far off.", "An oxide or a halide without a gap is often a false metal, whose couplings can be far from the real crystal's.", "In this calculation it is a metal.", "All of one atom's couplings add up to: F2 +14.7 meV. The model fades them out between 12 and 24 Å, and each sum is of the faded ones, though the chief couplings are given whole.", "In the model this order is stable against every small turn, so no spiral, canting or other order lies lower.", "Moments this small change their size as they turn, which the model leaves out, so the temperatures may be wrong by a factor of two or more.", "The magnons are from linear spin-wave theory without anisotropy. Their stiffness is the geometric mean of three principal values that run from 360 to 540 meV Å². The higher magnons would be broadened by the electrons' spin flips. The model holds these small moments at a fixed size, so its magnons may be far off.", "The response is on a k-mesh of 375 points, with a smearing of 0.1 eV.", "A metal's distant couplings converge slowly. In our test on 142 metals of up to 16 atoms, by the force theorem, a k-mesh 1.5 times as fine, with the couplings faded out by 36 Å, changed the mean-field temperature by a median 1%. It changed those stiffnesses and magnon speeds that we would give as values by a median 3%, and one in ten by over 14%, and it reversed the order's stability against small turns in 9 of the metals.", "The remaining notes are on the crystal's structure and ground state.", "The magnetic order is undecided, since a rougher run with opposed spins, which are slight within the atomic spheres, ended near or below parallel spins and wasn't followed up.", "The ground state's Fermi level lies less than 0.1 eV below a gap of about 6.8 eV, with 1 hole between them for every 15 atoms. The crystal's carriers and moments are those of holes in its anions' p bands. A functional without exact exchange spreads such holes too far, and so can a hybrid on the same symmetric structure. A real crystal would probably trap them, on single anions or in bonds between two, and not be a magnetic metal."]}, "run_times": {"this_property": ["r²SCAN single point (15 atoms, 45 k-points, spin-polarised, light settings): 55 s on 4 vCPUs (Intel Xeon).", "r²SCAN single point with exchange couplings (15 atoms, 375 k-points, spin-polarised): 7.3 min on 16 vCPUs (Intel Xeon).", "UppASD, classical Heisenberg Monte Carlo temperature scan with the model's ground state and spin waves (8 spins and 5,812 couplings per cell, supercells of some thousands of spins): 5.8 min on 2 vCPUs (AMD EPYC).", "Together these used 2.2 vCPU-hours."]}}